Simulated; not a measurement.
{"series": "Single impacts of Ar at 35 eV on bare Si(100), with buckled dimers (p(2×2)), after adding 10.2 Cl per nm², along the normal", "what_changes": "the aim", "about": "These values are gathered from the members' own records, and the series may have further members that aren't given here. A pair of members is compared in the methods that have both. The methods disagree on it if two put it in opposite orders, each by more than any stated margin, and it's otherwise too close to tell if one is within that margin. Signs are counted likewise. A percentage is null where the mean size is within the margin. Agreement between methods doesn't show that they're right.", "quantities": [{"quantity": "the share of its energy that the projectile takes away, in %", "methods_and_checks": ["Each value is from one trajectory of a neutral atom into a slab at rest, by Born–Oppenheimer dynamics in VASP in the functional that is named. It hasn't been checked against measurements. The periodic cells are small, which can change what leaves and the damage. Such cells were tested against much larger ones with Ar, on a learned potential. Where either cell lost an atom off its top, both lost as many in about 70%. The counts of broken bonds differed by 28% of their mean. Bonds are judged by distance."], "members": [{"member": "a point 0.1 Å from the highest Si atom", "note": "In r²SCAN: The Ar is reflected, and keeps 1.15 eV (3.3% of its energy). Knocked off the top: SiCl₂. Once relaxed, atoms of the slab that have moved by over 1 Å: 1 Cl (it began 1.0 Å above the host's top). The furthest move is 2.63 Å. Bonds between its remaining atoms that are broken: none. New ones: 1 Si–Cl (2.05 Å).", "r²SCAN": 3.3}, {"member": "a point 0.1 Å from the highest atom, which is Cl", "note": "In r²SCAN: The Ar is reflected, but lacks 0.03 eV along the normal to get away, and so would fall back, which wasn't followed. Knocked off the top: SiCl₂. Once relaxed, atoms of the slab that have moved by over 1 Å: 2 Si and 4 Cl (the deepest began 3.0 Å beneath the host's top), of which 1 took a like atom's place. The furthest move is 4.24 Å. Bonds between its remaining atoms that are broken: 2 Si–Si. New ones: 3 Si–Si and 1 Si–Cl (2.10 to 2.60 Å). Its own record lists a doubt.", "r²SCAN": 0.0}, {"member": "a point 0.1 Å from the middle of the widest gap between the top atoms", "note": "In r²SCAN: The Ar is reflected, and keeps 0.51 eV (1.5% of its energy). Nothing else leaves within 371 fs. Once relaxed, atoms of the slab that have moved by over 1 Å: 3 Si and 1 Cl (the deepest began 9.6 Å beneath the host's top). The furthest move is 8.98 Å. Bonds between its remaining atoms that are broken: 3 Si–Si and 1 Si–Cl. New ones: 2 Si–Cl and 2 Si–Si (2.20 to 2.51 Å).", "r²SCAN": 1.5}, {"member": "point 1 of an evenly scattered sequence", "note": "In r²SCAN: The Ar is reflected, and keeps 1.28 eV (3.6% of its energy). Nothing else leaves within 702 fs. Once relaxed, atoms of the slab that have moved by over 1 Å: 1 Si and 3 Cl (the deepest began 2.8 Å beneath the host's top). The furthest move is 2.43 Å. Bonds between its remaining atoms that are broken: 1 Si–Cl and 1 Si–Si. New ones: 2 Si–Cl (2.16 to 2.28 Å). Its own record lists a doubt.", "r²SCAN": 3.6}]}, {"quantity": "the projectile's greatest depth beneath the host's highest atom, in Å", "methods_and_checks": ["Each value is from one trajectory of a neutral atom into a slab at rest, by Born–Oppenheimer dynamics in VASP in the functional that is named. It hasn't been checked against measurements."], "members": [{"member": "a point 0.1 Å from the highest Si atom", "r²SCAN": -1.15}, {"member": "a point 0.1 Å from the highest atom, which is Cl", "note": "Its own record lists a doubt.", "r²SCAN": -1.92}, {"member": "a point 0.1 Å from the middle of the widest gap between the top atoms", "r²SCAN": 0.18}, {"member": "point 1 of an evenly scattered sequence", "note": "Its own record lists a doubt.", "r²SCAN": 4.49}]}, {"quantity": "the greatest kinetic energy of any of the slab's atoms, in eV", "methods_and_checks": ["Each value is from one trajectory of a neutral atom into a slab at rest, by Born–Oppenheimer dynamics in VASP in the functional that is named. It hasn't been checked against measurements."], "members": [{"member": "a point 0.1 Å from the highest Si atom", "r²SCAN": 10.4}, {"member": "a point 0.1 Å from the highest atom, which is Cl", "note": "Its own record lists a doubt.", "r²SCAN": 30.18}, {"member": "a point 0.1 Å from the middle of the widest gap between the top atoms", "r²SCAN": 21.45}, {"member": "point 1 of an evenly scattered sequence", "note": "Its own record lists a doubt.", "r²SCAN": 6.4}]}, {"quantity": "the potential energy at the step with the greatest force on the projectile, in eV", "methods_and_checks": ["Single points in VASP on structures from one r²SCAN trajectory for each member, counted from the slab at rest and the projectile far away. All the methods share those structures, and what an impact leaves is partly chance, so their agreement doesn't make a jump between members a trend. No such energy has been checked against a measurement."], "members": [{"member": "a point 0.1 Å from the highest Si atom", "r²SCAN": 20.65, "r²SCAN+rVV10": 20.51, "PBEsol": 19.58, "RPBE": 21.05}, {"member": "a point 0.1 Å from the highest atom, which is Cl", "note": "Its own record lists a doubt.", "r²SCAN": 17.46, "r²SCAN+rVV10": 17.35, "PBEsol": 16.49, "RPBE": 17.46}, {"member": "a point 0.1 Å from the middle of the widest gap between the top atoms", "r²SCAN": 18.14, "r²SCAN+rVV10": 18.01, "PBEsol": 17.2, "RPBE": 18.18}, {"member": "point 1 of an evenly scattered sequence", "note": "Its own record lists a doubt.", "r²SCAN": 8.89, "r²SCAN+rVV10": 8.7, "PBEsol": 8.14, "RPBE": 9.36}], "agreement": {"margin": 0.2, "all methods": {"on_each_member's_sign": {"agree": 4, "disagree": 0}, "on_each_pair's_order": {"agree": 6, "disagree": 0}}, "r²SCAN+rVV10 against r²SCAN": {"on_each_member's_sign": {"agree": 4, "disagree": 0}, "on_each_pair's_order": {"agree": 6, "disagree": 0}, "mean_difference": -0.142, "mean_absolute_difference_as_percent_of_the_mean_size": 0.9, "mean_absolute_difference_in_changes_between_members_as_percent_of_their_mean_size": 0.7}, "PBEsol against r²SCAN": {"on_each_member's_sign": {"agree": 4, "disagree": 0}, "on_each_pair's_order": {"agree": 6, "disagree": 0}, "mean_difference": -0.933, "mean_absolute_difference_as_percent_of_the_mean_size": 5.7, "mean_absolute_difference_in_changes_between_members_as_percent_of_their_mean_size": 2.8}, "RPBE against r²SCAN": {"on_each_member's_sign": {"agree": 4, "disagree": 0}, "on_each_pair's_order": {"agree": 6, "disagree": 0}, "mean_difference": 0.228, "mean_absolute_difference_as_percent_of_the_mean_size": 1.4, "mean_absolute_difference_in_changes_between_members_as_percent_of_their_mean_size": 4.9}}}, {"quantity": "the lasting energy of the relaxed slab and of all that left it, in eV", "methods_and_checks": ["Single points in VASP on structures from one r²SCAN trajectory for each member, counted from the slab at rest and the projectile far away. All the methods share those structures, and what an impact leaves is partly chance, so their agreement doesn't make a jump between members a trend. No such energy has been checked against a measurement. The periodic cells are small, which can change what leaves and the damage. Such cells were tested against much larger ones with Ar, on a learned potential. Where either cell lost an atom off its top, both lost as many in about 70%. The counts of broken bonds differed by 28% of their mean. Bonds are judged by distance."], "members": [{"member": "a point 0.1 Å from the highest Si atom", "note": "One k-point couples the damage to its periodic images, so each method's value includes +0.02 eV, by which a shifted 2×2 mesh changes r²SCAN's on the same structures.", "r²SCAN": 1.65, "r²SCAN+rVV10": 1.92, "PBEsol": 1.55, "RPBE": 1.01}, {"member": "a point 0.1 Å from the highest atom, which is Cl", "note": "One k-point couples the damage to its periodic images, so each method's value includes +0.13 eV, by which a shifted 2×2 mesh changes r²SCAN's on the same structures. Its own record lists a doubt.", "r²SCAN": 5.16, "r²SCAN+rVV10": 5.43, "PBEsol": 4.5, "RPBE": 4.19}, {"member": "a point 0.1 Å from the middle of the widest gap between the top atoms", "note": "One k-point couples the damage to its periodic images, so each method's value includes +0.47 eV, by which a shifted 2×2 mesh changes r²SCAN's on the same structures.", "r²SCAN": 5.83, "r²SCAN+rVV10": 5.71, "PBEsol": 4.82, "RPBE": 5.65}, {"member": "point 1 of an evenly scattered sequence", "note": "One k-point couples the damage to its periodic images, so each method's value includes +0.14 eV, by which a shifted 2×2 mesh changes r²SCAN's on the same structures. Its own record lists a doubt.", "r²SCAN": 4.11, "r²SCAN+rVV10": 4.12, "PBEsol": 3.52, "RPBE": 3.82}], "agreement": {"margin": 0.3, "all methods": {"on_each_member's_sign": {"agree": 4, "disagree": 0}, "on_each_pair's_order": {"agree": 5, "disagree": 0, "too_close_to_tell": 1}}, "r²SCAN+rVV10 against r²SCAN": {"on_each_member's_sign": {"agree": 4, "disagree": 0}, "on_each_pair's_order": {"agree": 5, "disagree": 0, "too_close_to_tell": 1}, "mean_difference": 0.107, "mean_absolute_difference_as_percent_of_the_mean_size": 4.0, "mean_absolute_difference_in_changes_between_members_as_percent_of_their_mean_size": 10.5}, "PBEsol against r²SCAN": {"on_each_member's_sign": {"agree": 4, "disagree": 0}, "on_each_pair's_order": {"agree": 6, "disagree": 0}, "mean_difference": -0.59, "mean_absolute_difference_as_percent_of_the_mean_size": 14.1, "mean_absolute_difference_in_changes_between_members_as_percent_of_their_mean_size": 20.6}, "RPBE against r²SCAN": {"on_each_member's_sign": {"agree": 4, "disagree": 0}, "on_each_pair's_order": {"agree": 6, "disagree": 0}, "mean_difference": -0.52, "mean_absolute_difference_as_percent_of_the_mean_size": 12.4, "mean_absolute_difference_in_changes_between_members_as_percent_of_their_mean_size": 20.0}}}]}